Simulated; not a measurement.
{"film": "amorphous In–Ga oxide (In:Ga = 1:1)", "defect": "an added N₂ molecule", "series": "N₂ molecules in amorphous In–Ga oxide (In:Ga = 1:1), from site to site", "method": "Plane-wave PAW DFT in our DFT code, at the one k-point (¼, ¼, ¼) and at the film's own fixed lattice. r²SCAN found the structures, with the middle of a smooth cutoff at 330 eV in the searches and then at 540 eV. HSE06, DD-PBE0 and HISS are single points at those structures, at 510 eV. DD-PBE0 has 1/ε∞ = 0.275 of exact exchange, by the film's calculated ε∞, and HISS is a double range-separated hybrid. An even number of electrons was relaxed without spin, and then tested for a lower magnetic state in r²SCAN, but not in the hybrids. \"HSE06, relaxed\" is no single point, but has each structure converged again in HSE06. At each charge DFT relaxed starting structures about the site. Where a first round of those gave a form of the wanted sort, with an even number of electrons, a learned potential proposed more. The lowest form of that sort was taken, which needn't be the lowest in the cell. Where hops were searched, it then settled, step by step, into any lower minimum that it reaches with its charge kept, either over less than 0.2 eV or, if that minimum is no hop away, by a way no higher than its lowest hop. The film wasn't annealed about it. Only whole, neutral N₂ was searched. The first starts lay within about 3.5 Å of the chosen O, and were followed wherever they relaxed to. No dispersion correction was added, which would lower a molecule's energy in the film. Its turning and rattling are treated as harmonic vibrations, which is crude in a wide void. A hop moves the defect by over 1.5 Å, or changes which anions are bonded to each other. It keeps its charge all the way, and in r²SCAN has a barrier back of at least 0.15 eV. Ways on which the charge leaves for a band weren't aimed at, and don't count. A hop may only cross the void that it's in, and leaving that can take several times as much, so the lowest doesn't show how mobile it is. It starts beside its cell's widest void, so the barriers to leaving that are probably higher than those between narrower places. A hop's barrier is r²SCAN's highest saddle over the start, with no zero-point energy or correction for images. Where it has several, those within 0.1 eV of that one were tested too, and some lower ones, as where its prefactor is large. Its rate adds the waiting time over any of them that lengthens the wait by a quarter or more in some method. An untested one may still be the slowest. A rate is along that one way, and counts no time in any minimum but the start. A hop's end may fall further. A single hop may be undone, so these aren't the activation energies of diffusion. Climbing-image nudged elastic bands (NEBs) ran towards the likeliest neighbouring minima. A saddle was sought at each hump, and any that converged was relaxed down both sides, until saddles, or NEBs with no hump, joined the two ends, or a few rounds had run. The lowest hops found are given, with each sort of end in turn. Rates are from harmonic transition-state theory with quantum modes and no thermal expansion, times Skodje and Truhlar's tunnelling factor for a parabolic barrier. A prefactor is one saddle's rate divided by exp(−barrier/kT), so it includes the zero-point energy, which the barrier leaves out. Every method's rate has r²SCAN's prefactor, in which any other mode within 15 cm⁻¹ of zero counts as 15. The modes are the whole cell's, at the lower cutoff. Structures and charges are r²SCAN's. A way that was still unjoined after a few rounds of NEBs was dropped, unless those put it under every joined hop, in which case more were run. In, Ga and Zn count as bonded to O, F or N within 2.65, 2.35 and 2.5 Å, and to Cl within 0.35 more. Two anions are bonded within 2.1 Å, or 2.3 with Cl. A metal's count of O leaves out an added O₂. Its bond to O is broken or made if it passes that length by 0.15 Å on both sides.", "film's_making": "The film is modelled by 8 cubic, periodic and stoichiometric cells of 180 atoms, with no surface and no hydrogen of their own. A learned potential cooled each from a melt, at 10 K/ps from 1,900 to 700 K, at no pressure. r²SCAN relaxed the cells to zero pressure, though a cube keeps a shear stress of about 1 GPa, and aged them: it put a vacancy (neutral, and +2) or a proton at each O, or a hydride beside each metal atom, relaxed, undid that and relaxed again, and kept any form that was over 0.04 eV lower with no O–O or metal–metal bond. A wider search can still find lower ones. A sputtered or ALD film isn't made so, and its structure may differ.", "known_errors": "At 14 sites of seven such defects in two compositions, r²SCAN's search was repeated with about twice the starts and paths. Two, of F and Cl in an O's place, found lower starts and hadn't ended. Of the others' 14 lowest barriers, eight stayed within 0.05 eV, and six fell, by 3 to 23%, so a lower hop is often missed. Converged again in cells four times as large, in r²SCAN at the lower cutoff, 13 barriers moved by 0.06 eV (root mean square; 4% of their mean), and one of them by about 20%. Another, which moves 26 atoms, didn't converge there. At the same structures, 94 r²SCAN barriers, none of them O₂'s, differed in VASP by 0.05 eV (root mean square; 4% of their mean), and the oxide ion's by 9%. Against the RPA at the same structures, 131 barriers of F, Cl, N₂ and the oxide ion differed by 8% in r²SCAN, 4% in HSE06, 5% in DD-PBE0 and 14% in HISS (root mean squares, over their mean of 1.3 eV). These defects' prefactors weren't tested, and nor was the harmonic approximation.", "lab_check": "We know of no measured barrier or rate that is surely this defect's, so these values are unchecked.", "cell": {"atoms": "In36 Ga36 O108", "side_Å": 13.21, "film's_density_g/cm³": 6.02}, "site": "cell 2, site 78, an O that was chosen beside its cell's widest void", "charges": [{"charge": "0", "start": {"it_is": "an N₂ molecule", "bonds": ["N–N at 1.092 Å"], "its_anions": [{"atom": "N", "its_metals_(and_how_many_O_each_has)": "none", "Bader_charge_e": -0.02}, {"atom": "N", "its_metals_(and_how_many_O_each_has)": "none", "Bader_charge_e": -0.06}]}, "search": "24 relaxations at neighbouring places, 39 NEBs and 13 saddles, some of which may be the same", "hops": [{"hop": "N₂ moves to another place", "its_move_Å": 4.86, "saddles_on_the_way": 1, "film's_change": {"furthest_move": "N by 5.38 Å", "move_over_0.5_Å": "2 N, 4 In and 6 O", "bonds_broken": "5 In–O and 1 Ga–O", "bonds_made": "3 In–O and 3 Ga–O"}, "saddle": {"its_unstable_mode_moves_most": "N", "bonds": ["N–N at 1.106 Å"], "its_anions": [{"atom": "N", "its_metals_(and_how_many_O_each_has)": "In at 2.60 Å (5 O)", "Bader_charge_e": -0.12}, {"atom": "N", "its_metals_(and_how_many_O_each_has)": "In at 2.40 Å (5 O)", "Bader_charge_e": -0.06}], "atoms_within_3.5_Å_of_the_moving_N_xyz": "N 0.00 0.00 0.00; N 0.20 0.85 0.68; O 2.25 -0.30 -0.41; Ga 1.34 0.50 -1.92; In -1.54 -1.95 0.75; O -1.59 -0.20 2.06; In 1.82 -1.25 1.60; O -0.85 2.54 -0.50; In -2.03 1.64 1.10; O -2.49 -1.07 -0.87; O 0.45 -2.62 1.06; O -0.25 0.69 -2.77; O 2.16 2.15 -1.50", "imaginary_wavenumber_cm⁻¹": 78}, "end": {"it_is": "an N₂ molecule", "bonds": ["N–N at 1.099 Å"], "its_anions": [{"atom": "N", "its_metals_(and_how_many_O_each_has)": "In at 2.58 Å (4 O), In at 2.59 Å (5 O)", "Bader_charge_e": -0.08}, {"atom": "N", "its_metals_(and_how_many_O_each_has)": "In at 2.48 Å (5 O)", "Bader_charge_e": -0.08}]}, "end_over_the_start_eV": {"r²SCAN": 1.88, "HSE06": 1.87, "DD-PBE0": 1.87, "HISS": 1.85, "HSE06, relaxed": 1.87}, "barrier_eV": {"r²SCAN": 3.2, "HSE06": 3.41, "DD-PBE0": 3.46, "HISS": 3.75, "HSE06, relaxed": 3.42}, "barrier's_range_across_methods": {"eV": 0.56, "percent_of_their_mean": 16}, "zero-point_change_eV": -0.07, "rates": {"100 °C": {"prefactor_THz": 33.0, "log10_of_the_rate_per_second": {"r²SCAN": -29.7, "HSE06": -32.5, "DD-PBE0": -33.2, "HISS": -37.2, "HSE06, relaxed": -32.7}, "range_in_decades": 7.5}, "250 °C": {"prefactor_THz": 25.0, "log10_of_the_rate_per_second": {"r²SCAN": -17.4, "HSE06": -19.5, "DD-PBE0": -20.0, "HISS": -22.8, "HSE06, relaxed": -19.6}, "range_in_decades": 5.3}, "400 °C": {"prefactor_THz": 22.0, "log10_of_the_rate_per_second": {"r²SCAN": -10.6, "HSE06": -12.2, "DD-PBE0": -12.6, "HISS": -14.8, "HSE06, relaxed": -12.3}, "range_in_decades": 4.2}}}], "barriers_of_the_other_hops_that_were_found,_in_r²SCAN_at_the_lower_cutoff_eV": [3.63, 3.96, 4.26, 4.31, 4.33], "notes": ["While its hops were searched, it settled 0.14 eV under the first search's lowest form, in r²SCAN, and they start from there."]}], "note_on_the_runs": "A run of rough relaxations has up to four, with the time of all and the steps of the longest.", "run_times": ["rough r²SCAN relaxations of a search, in our DFT code, 6 runs (182 atoms): 520 to 2,209 s each on 4 vCPUs (AMD EPYC, Intel Xeon).", "rough r²SCAN bands, with their saddles and descents, in our DFT code, 39 runs (182 atoms): 164 to 7,020 s each on 4 vCPUs (AMD EPYC, Intel Xeon).", "r²SCAN saddle search and single point, in our DFT code (182 atoms): 407 s on 8 vCPUs (Intel Xeon).", "single points in HSE06, DD-PBE0, HISS, with the search for lower states, in our DFT code, 2 runs (182 atoms): 40 to 46 s each on one H100.", "HSE06 saddle search and single point, in our DFT code (182 atoms): 32 s on one H100.", "r²SCAN relaxation and single point, in our DFT code (182 atoms): 541 s on 8 vCPUs (Intel Xeon).", "HSE06 relaxation and single point, in our DFT code (182 atoms): 26 s on one H100.", "the whole cell's rough r²SCAN force constants, by finite differences, in our DFT code, 2 runs (182 atoms): 252 to 253 s each on one H100."]}